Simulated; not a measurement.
{"series": "Interstitials at the I2 stacking fault on (0 0 0 1) in hcp Ru", "what_changes": "the guest", "about": "These values are gathered from the members' own records, and the series may have further members that aren't given here. A pair of members is compared in the methods that have both. The methods disagree on it if two put it in opposite orders, each by more than any stated margin, and it's otherwise too close to tell if one is within that margin. Signs are counted likewise. A percentage is null where the mean size is within the margin. Agreement between methods doesn't show that they're right.", "quantities": [{"quantity": "the segregation energy on the lowest site found in the fault's own layers, in eV", "methods_and_checks": ["Each energy is against a site far from the fault, and is negative where the fault binds the guest. r²SCAN relaxed a member in the DFT code, with plane waves and PAW, and any other functional is a single point on that structure, scaled to its own volume but for HSE06 and TASK. These segregation energies haven't been checked against measurements."], "members": [{"member": "interstitial H", "r2SCAN": -0.183, "PBEsol": -0.182, "RPBE": -0.166}, {"member": "interstitial B", "r2SCAN": -1.614, "PBEsol": -1.56, "RPBE": -1.456}, {"member": "interstitial C", "r2SCAN": -1.716, "PBEsol": -1.66, "RPBE": -1.54}, {"member": "interstitial N", "r2SCAN": -1.793, "PBEsol": -1.744, "RPBE": -1.623}, {"member": "interstitial O", "r2SCAN": -1.154, "PBEsol": -1.094, "RPBE": -1.038}, {"member": "interstitial F", "r2SCAN": -1.762, "PBEsol": -1.683, "RPBE": -1.611}], "agreement": {"margin": 0.01, "all methods": {"on_each_member's_sign": {"agree": 6, "disagree": 0}, "on_each_pair's_order": {"agree": 15, "disagree": 0}}, "PBEsol against r2SCAN": {"on_each_member's_sign": {"agree": 6, "disagree": 0}, "on_each_pair's_order": {"agree": 15, "disagree": 0}, "mean_difference": 0.0498, "mean_absolute_difference_as_percent_of_the_mean_size": 3.6, "mean_absolute_difference_in_changes_between_members_as_percent_of_their_mean_size": 4.3}, "RPBE against r2SCAN": {"on_each_member's_sign": {"agree": 6, "disagree": 0}, "on_each_pair's_order": {"agree": 15, "disagree": 0}, "mean_difference": 0.131, "mean_absolute_difference_as_percent_of_the_mean_size": 9.6, "mean_absolute_difference_in_changes_between_members_as_percent_of_their_mean_size": 9.7}}}]}